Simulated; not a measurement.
{"formula": "FrCaH3", "space_group": "Pm-3m", "property": "phonon spectrum", "method": {"name": "harmonic phonons by finite displacements in r²SCAN", "program": "The DFT code for the forces and phonopy 4.13 for the interpolation, with our own scripts for the force constants and sums", "known_error": "In our tests of r²SCAN on insulators without moments, the highest optical frequency at Γ, without any longitudinal shift, was typically 1.3% from the measured one (91 crystals) and the entropy at 298 K 1.2% (62), with nine in ten within about 6 and 4%, but one soft polar mode was 30% too low."}, "notes": ["The force constants are from frozen waves at 14 distinct wavevectors, on a superlattice that is at least 26 Å across.", "The LO–TO splitting is from Born charges and ε∞ found by perturbation theory with r²SCAN.", "The optical frequencies at Γ are without the shift of the longitudinal modes.", "The sums over the modes are given whether or not the crystal survives to each temperature, and leave out anharmonicity and thermal expansion.", "An instability between the calculated wavevectors could be missed, as could a weak one to a uniform strain.", "The Debye temperature is that of a Debye spectrum with the same mean frequency, and can lie far from the usual one, which rests on the sound waves.", "The dispersion's lines are in the reciprocal axes of the conventional cell, and run from Γ up to the wave that doubles the primitive cell. A point with * is interpolated, which is least sure for the lowest branches, and can make a real mode imaginary. At ζ = 0 the longitudinal modes have their shift for that direction.", "The vibrations are calculated without spin–orbit coupling, which can shift them with such heavy atoms.", "The remaining notes are on the crystal's structure and ground state.", "Rough estimates, from structures that learned potentials relaxed, put some other structures of this formula higher, and DFT didn't calculate them.", "Nearly all the compounds of Fr from which the hull is built are copies of like elements' compounds, so a missing competing phase is likelier than usual.", "The gap in r²SCAN is typically 20 to 30% too narrow, by our tests.", "With spin–orbit coupling a gap in r²SCAN is usually too narrow, so it needn't be nearer the real one than the gap without."], "structure": {"cell": {"a": 4.645}, "sites": [["Fr", "1a", 0, 0, 0], ["Ca", "1b", 0.5, 0.5, 0.5], ["H", "3c", 0, 0.5, 0.5]], "relaxed_in": "r²SCAN", "starting_structure": "a guess, made by putting other elements into another crystal's structure, with its cell estimated from like compounds, by learned potentials and a fit to DFT's volumes"}, "values": {"has_imaginary_modes": false, "highest_frequency_cm-1": 1203, "optical_frequencies_at_gamma_cm-1": [113, 113, 113, 508, 508, 508, 524, 524, 524, 957, 957, 957], "highest_longitudinal_frequency_at_gamma_cm-1": 1067, "frequencies_at_zone_boundary_cm-1": {"M": [46, 48, 48, 131, 180, 180, 465, 552, 552, 585, 585, 759, 949, 967, 1172], "X": [47, 47, 58, 118, 118, 171, 545, 545, 559, 559, 564, 770, 955, 955, 1106], "R": [54, 54, 54, 194, 194, 194, 435, 435, 435, 644, 644, 644, 968, 968, 1203]}, "dispersion_cm-1": {"(ζ, 0, 0)": {"ζ = 0": [0, 0, 0, 113, 113, 114, 508, 508, 508, 524, 524, 737, 957, 957, 1067], "ζ = 1/8*": [19, 19, 28, 114, 114, 123, 514, 514, 517, 528, 528, 742, 957, 957, 1073], "ζ = 1/4": [34, 34, 46, 115, 115, 145, 528, 528, 538, 541, 541, 756, 956, 956, 1087], "ζ = 3/8*": [44, 44, 55, 117, 117, 164, 540, 540, 554, 554, 556, 767, 955, 955, 1100], "ζ = 1/2": [47, 47, 58, 118, 118, 171, 545, 545, 559, 559, 564, 770, 955, 955, 1106]}, "(ζ, ζ, 0)": {"ζ = 0": [0, 0, 0, 113, 113, 114, 508, 508, 508, 524, 524, 737, 957, 957, 1067], "ζ = 1/8*": [24, 26, 38, 115, 123, 125, 506, 521, 528, 532, 536, 747, 957, 958, 1081], "ζ = 1/4": [39, 42, 53, 121, 149, 150, 494, 538, 549, 555, 577, 756, 954, 961, 1117], "ζ = 3/8*": [46, 46, 51, 128, 172, 172, 475, 548, 573, 575, 576, 758, 951, 965, 1155], "ζ = 1/2": [46, 48, 48, 131, 180, 180, 465, 552, 552, 585, 585, 759, 949, 967, 1172]}, "(ζ, ζ, ζ)": {"ζ = 0": [0, 0, 0, 113, 113, 114, 508, 508, 508, 524, 524, 737, 957, 957, 1067], "ζ = 1/8": [29, 29, 44, 124, 126, 126, 498, 526, 526, 545, 545, 749, 958, 958, 1089], "ζ = 1/4": [45, 45, 51, 153, 153, 157, 473, 518, 518, 601, 601, 740, 961, 961, 1143], "ζ = 3/8": [51, 52, 52, 180, 180, 184, 446, 473, 473, 634, 634, 684, 965, 965, 1188], "ζ = 1/2": [54, 54, 54, 194, 194, 194, 435, 435, 435, 644, 644, 644, 968, 968, 1203]}}, "density_of_states": {"bin_width_cm-1": 100, "percent_of_modes": [20, 20, 0, 0, 7, 22, 5, 6, 0, 13, 1, 6, 0]}, "mean_frequency_cm-1": 474, "mean_frequency_by_element_cm-1": {"Fr": 49, "Ca": 162, "H": 720}, "debye_temperature_of_the_mean_frequency_K": 910, "widest_gap_cm-1": 241, "branch_groups": [{"branches": 3, "range_cm-1": [0, 58], "kinetic_energy_percent": {"Fr": 98}}, {"branches": 3, "range_cm-1": [113, 194], "kinetic_energy_percent": {"Ca": 96}}, {"branches": 6, "range_cm-1": [435, 770], "kinetic_energy_percent": {"H": 99}}, {"branches": 2, "range_cm-1": [949, 968], "kinetic_energy_percent": {"H": 99}}, {"branches": 1, "range_cm-1": [1067, 1203], "kinetic_energy_percent": {"H": 99}}], "zero_point_energy_meV_per_atom": 88.2, "vibrational_free_energy_meV_per_atom": {"50 K": 87, "100 K": 84, "200 K": 70, "298 K": 51, "600 K": -40, "1000 K": -212}, "vibrational_entropy_J_per_K_mol_atoms": {"50 K": 4.3, "100 K": 9.2, "200 K": 16.3, "298 K": 22.0, "600 K": 35.3, "1000 K": 46.9}, "isochoric_heat_capacity_J_per_K_mol_atoms": {"50 K": 5.6, "100 K": 8.4, "200 K": 12.6, "298 K": 16.1, "600 K": 21.5, "1000 K": 23.5}, "isochoric_specific_heat_at_298_K_J_per_g_K": 0.303, "mean_on_site_force_constant_N_per_m": {"Fr": 36, "Ca": 81, "H": 34}, "rms_displacement_along_one_axis_at_298_K_Å": {"Fr": 0.127, "Ca": 0.108, "H": 0.183}, "rms_displacement_along_one_axis_at_0_K_Å": {"Fr": 0.041, "Ca": 0.054, "H": 0.161}}, "ground_state": {"method": "r²SCAN", "program": "dft", "energy_above_hull_meV_per_atom": 13, "magnetic_order": "none"}, "notes_on_the_results": {"notes": ["The zone's boundary is listed only where a wave doubles the cell. The softest mode there has 100% of its kinetic energy on Fr. Fr moves furthest."]}, "run_times": {"this_property": ["r²SCAN single point, 25 runs: from 5 s (5 atoms, 128 k-points) to 94 s (20 atoms, 32 k-points) on 4 vCPUs (Intel Xeon), summing to 24 min.", "r²SCAN single point, 14 runs (40 atoms, 16 k-points): 31 to 69 s each on 16 vCPUs (Intel Xeon), summing to 10 min.", "r²SCAN DFPT permittivity and Born charges with their ground state (5 atoms, 5×5×5 k-mesh, 6×6×6 k-mesh for the field's response in a reduced basis, 10×10×10 k-mesh for the sum of the electric susceptibility): 46 s on 4 vCPUs (Intel Xeon).", "phonopy, phonon spectrum and thermal properties from given force constants (5 atoms): 2 s on 4 vCPUs (AMD EPYC).", "phonopy, phonon density of states from given force constants (5 atoms): 4 s on 4 vCPUs (AMD EPYC).", "phonopy, phonon dispersion from given force constants (5 atoms): 1 s on 4 vCPUs (AMD EPYC).", "Together these used 4.4 vCPU-hours."]}}